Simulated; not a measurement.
{"material": "Fm-3m Rb₂Se(110) on I4/mcm BaTe₂(112)", "family": "junctions of semiconductors and insulators", "design": {"substrate": "BaTe2", "film": "Rb2Se", "fit": 1}, "method": "One abrupt interface between two stoichiometric slabs in vacuum, at 0 K, with the film strained to the substrate. Indices are on the axes of each space group's standard setting. Each crystal was relaxed beforehand in r²SCAN+rVV10 in VASP. The learned potential PET-MAD ranked its faces and endings, and with D3 chose the arrangement, and but for magnetic metals and some other magnets set the film's thinning and inner displacements and each slab's far face, which DFT holds as they are. r²SCAN+rVV10 in our DFT code (PAW, 480 eV, dipole correction) relaxed up to 6 Å on each side of the interface, and the same atoms of each slab alone, for up to three pairs of endings. The values are those of the pair with the highest work of separation less the cost of its two cuts, which is the potential's less what the bare slabs gain in DFT. Band edges are those of the unstrained bulk crystals in HSE06, plus any spin–orbit shift from r²SCAN in VASP, lined up by the atoms' potentials in each slab's middle, and followed to the interface along any field there.", "check_against_measurements": {"summary": "The valence offsets were compared with published measurements on 103 pairs, whatever face was measured, and the conduction offsets on 40, many of them derived from measured gaps. They were 0.91 and 0.93 eV off (root mean square). Half of the valence offsets were within 0.38 eV, but 19 missed by over 1 eV, and the worst by 3.9 eV. Sorted afterwards, those with a face that is said to be made neutral by a partly filled plane, or with a warning of a field, did no better than predicting no change, and those with a gap of over 6 eV were about 1.2 eV off. The work and the dipole are unchecked. About a fifth of the library was added after this comparison: most of its magnets, ordered alloys and semimetals, every crystal of over 24 atoms, and those with Pr, Nd or a noble gas.", "properties": {"valence offset": {"bar": "missed, with a mean error in a change of 0.92 eV, against a bar of 0.35 and 1.76 for predicting no change", "least_change_taken_as_resolved": "0.95 eV"}, "conduction offset": {"bar": "missed, with a mean error in a change of 0.70 eV, against a bar of 0.35 and 1.42 for predicting no change", "least_change_taken_as_resolved": "0.95 eV"}}}, "known_limit": "Our DFT code often warns that a k-mesh, which is shifted off Γ, lacks the crystal's symmetry. For 107 bulk crystals with that warning, the HSE06 gaps were within 0.1 eV of VASP's. Its effect on the slabs is untested.", "warnings": ["Nothing tests how far the two crystals would react in time, or whether this interface could be grown. Other faces, endings or oxygen contents can give very different values."], "substrate": {"formula": "BaTe2", "space_group": "I4/mcm", "lattice_lengths_A": [7.206, 7.206, 8.941], "face": "(112)", "cells_in_the_ending": 1, "outer_planes_before_relaxing": "Te, Ba₂Te₂ at 0.9 Å, Te at 1.8 Å", "on_the_relaxed_bare_face": "each element's outermost atom lies at a depth of 0.0 Å for Te and 1.0 Å for Ba", "hse06_gap_eV": 1.08, "r2scan_rvv10_gap_without_spin_orbit_coupling_eV": 0.75, "spin_orbit_coupling_included": true, "bare_ionisation_energy_eV": 4.09, "bare_electron_affinity_eV": 3.01}, "film": {"formula": "Rb2Se", "space_group": "Fm-3m", "lattice_lengths_A": [7.993, 7.993, 7.993], "face": "(110)", "cells_in_the_ending": 1, "outer_planes_before_relaxing": "Rb₂Se, Rb₂Se at 2.8 Å", "on_the_relaxed_bare_face": "each element's outermost atom lies at a depth of 0.0 Å for Rb and 0.2 Å for Se", "note": "The lattice lengths are the unstrained crystal's, and the bare levels the strained film's.", "hse06_gap_eV": 2.63, "r2scan_rvv10_gap_without_spin_orbit_coupling_eV": 2.12, "spin_orbit_coupling_included": true, "bare_ionisation_energy_eV": 4.07, "bare_electron_affinity_eV": 1.44}, "fit": "3 cells of Rb₂Se(110) on 2 of BaTe₂(112), with [1-1-2] along [1-10], in 138.2 Å² and 147 atoms; the film is strained by +4.1% and −2.1% in the plane and −0.6% along its normal", "values": {"valence_offset_eV": -1.42, "conduction_offset_eV": 0.13, "work_of_separation_J_per_m2": 0.44, "shortest_distance_across_A": 3.28, "interface_dipole_eV": -1.44, "alignment": "between types I and II, as the two conduction edges are nearly level"}, "standard_errors": {}, "definitions": {"valence_offset_eV": "The film's valence edge less the substrate's.", "conduction_offset_eV": "The film's conduction edge less the substrate's.", "work_of_separation_J_per_m2": "The energy to part the interface into two relaxed slabs, with the film still strained.", "shortest_distance_across_A": "The shortest distance between an atom of the substrate and one of the film.", "interface_dipole_eV": "How far joining raises the film's levels against the substrate's, from where a common vacuum level puts them."}, "search": ["the learned potential PET-MAD, with D3's dispersion, relaxed 32 placings, and has a work of separation of 0.46 J/m² for this one", "BaTe₂ ends, before relaxing and in one cell of its face, in Te, Ba₂Te₂ at 0.9 Å, Te at 1.8 Å", "Rb₂Se ends, before relaxing and in one cell of its face, in Rb₂Se, Rb₂Se at 2.8 Å"], "other_endings": [], "bonding": "shortest distance across 3.28 Å (Se–Ba, the film's atom first); contacts within 1.17 times their covalent radii and 0.7 Å of both atoms' shortest: Se–Ba 2.9 per nm² at 3.28–3.57 Å, Rb–Te 9.4 per nm² at 3.44–4.17 Å, Rb–Ba 1.4 per nm² at 3.94–3.99 Å", "structure": {"cell_A": [[0.0, 10.191, 0.0], [-13.557, 0.0, 0.0], [0.0, 0.0, 56.0]], "symbols": "Te Ba Ba Te Te Te Te Ba Ba Te Te Te Te Ba Ba Te Te Te Te Ba Ba Te Te Te Te Ba Ba Te Te Te Te Ba Ba Te Te Te Te Ba Ba Te Te Te Te Ba Ba Te Te Te Te Ba Ba Te Te Te Te Ba Ba Te Te Te Te Ba Ba Te Te Te Te Ba Ba Te Te Te Te Ba Ba Te Te Te Te Ba Ba Te Te Te Rb Rb Se Rb Rb Se Rb Rb Se Rb Rb Se Rb Rb Se Rb Rb Se Rb Rb Se Rb Rb Se Rb Rb Se Rb Rb Se Rb Rb Se Rb Rb Se Rb Rb Se Rb Rb Se Rb Rb Se Rb Rb Se Rb Rb Se Rb Rb Se Rb Rb Se Rb Rb Se Rb Rb Se", "substrate_atoms": 84, "positions_from_the_learned_potential_A": [[-1.1, 7.64, 7.42], [-5.69, 10.14, 8.49], [-5.69, 5.15, 8.49], [-2.26, 1.15, 8.34], [-2.26, 3.95, 8.34], [-3.19, 7.65, 9.24], [-5.03, 2.55, 10.79], [-2.66, 5.08, 11.73], [-2.65, 0.02, 11.73], [-6.03, 6.25, 11.76], [-6.03, 9.03, 11.76], [-0.32, 2.55, 12.67], [-2.05, 7.64, 14.18], [-6.49, -0.0, 15.11], [-6.49, 5.1, 15.11], [-3.1, 1.15, 15.11], [-3.1, 3.94, 15.11], [-4.15, 7.64, 16.03], [-5.88, 2.55, 17.55], [-3.54, 5.1, 18.47], [-3.54, -0.0, 18.47], [-0.15, 6.25, 18.47], [-0.15, 9.04, 18.47], [-1.2, 2.55, 19.39], [-2.93, 7.64, 20.91], [-0.59, -0.0, 21.83], [-0.59, 5.1, 21.83], [-3.98, 1.15, 21.83], [-3.98, 3.94, 21.83], [-5.03, 7.64, 22.75], [-6.76, 2.55, 24.27], [-4.38, 5.12, 25.16], [-4.45, 0.04, 25.19], [-1.06, 6.32, 25.28], [-1.11, 9.11, 25.27], [-2.01, 2.67, 26.17], [-4.03, 7.52, 27.84], [-1.97, 0.04, 28.69], [-0.89, 5.13, 28.65], [-5.22, 1.32, 28.42], [-4.42, 4.03, 28.49], [-6.37, 7.62, 29.34], [-7.88, 7.64, 7.42], [-12.47, 10.14, 8.49], [-12.47, 5.15, 8.49], [-9.04, 1.15, 8.34], [-9.04, 3.95, 8.34], [-9.96, 7.65, 9.24], [-11.8, 2.55, 10.79], [-9.43, 5.08, 11.73], [-9.43, 0.02, 11.73], [-12.81, 6.25, 11.76], [-12.81, 9.03, 11.76], [-7.1, 2.55, 12.67], [-8.83, 7.64, 14.18], [-13.27, 10.19, 15.11], [-13.27, 5.1, 15.11], [-9.88, 1.15, 15.11], [-9.88, 3.94, 15.11], [-10.93, 7.64, 16.03], [-12.66, 2.55, 17.55], [-10.32, 5.1, 18.47], [-10.32, 10.19, 18.47], [-6.93, 6.25, 18.47], [-6.93, 9.04, 18.47], [-7.98, 2.55, 19.39], [-9.71, 7.64, 20.91], [-7.37, 10.19, 21.83], [-7.37, 5.1, 21.83], [-10.76, 1.15, 21.83], [-10.76, 3.94, 21.83], [-11.81, 7.64, 22.75], [-13.54, 2.55, 24.27], [-11.19, 5.13, 25.13], [-11.28, 10.15, 25.25], [-7.78, 6.3, 25.26], [-7.78, 9.09, 25.21], [-8.95, 2.61, 25.98], [-10.3, 7.54, 27.54], [-8.56, 0.28, 28.56], [-7.83, 4.52, 28.59], [-12.07, 1.01, 28.66], [-11.32, 3.8, 28.34], [-12.59, 8.05, 29.04], [-0.51, 9.33, 48.58], [-11.76, 2.82, 48.58], [-12.92, 6.08, 48.36], [-9.5, 0.94, 45.69], [-11.81, 7.82, 45.7], [-12.92, 0.99, 45.86], [-0.45, 9.46, 42.94], [-11.82, 2.7, 42.94], [-12.91, 6.08, 42.94], [-9.49, 0.97, 40.13], [-11.82, 7.8, 40.13], [-12.91, 0.99, 40.13], [-0.45, 9.46, 37.32], [-11.82, 2.7, 37.32], [-12.91, 6.08, 37.32], [-9.41, 0.98, 34.38], [-11.78, 7.63, 34.6], [-12.75, 0.91, 34.65], [-0.09, 9.1, 32.13], [-11.82, 2.68, 31.77], [-0.1, 5.61, 31.81], [-5.03, 2.53, 48.58], [-2.73, 6.22, 48.58], [-3.88, 9.48, 48.36], [-0.46, 4.34, 45.69], [-2.77, 1.03, 45.7], [-3.88, 4.38, 45.86], [-4.97, 2.67, 42.94], [-2.78, 6.1, 42.94], [-3.87, 9.48, 42.94], [-0.45, 4.37, 40.13], [-2.78, 1.01, 40.13], [-3.87, 4.38, 40.13], [-4.97, 2.67, 37.32], [-2.78, 6.1, 37.32], [-3.87, 9.48, 37.32], [-0.66, 4.23, 34.66], [-2.61, 1.13, 34.66], [-4.05, 4.49, 34.57], [-4.71, 2.72, 31.74], [-3.43, 6.44, 31.51], [-3.2, 9.82, 31.82], [-9.55, 5.93, 48.58], [-7.25, 9.62, 48.58], [-8.4, 2.68, 48.36], [-4.98, 7.74, 45.69], [-7.29, 4.43, 45.7], [-8.4, 7.78, 45.86], [-9.49, 6.06, 42.94], [-7.3, 9.5, 42.94], [-8.39, 2.69, 42.94], [-4.97, 7.76, 40.13], [-7.3, 4.4, 40.13], [-8.39, 7.78, 40.13], [-9.49, 6.06, 37.32], [-7.3, 9.5, 37.32], [-8.39, 2.69, 37.32], [-4.9, 7.78, 34.55], [-7.44, 4.47, 34.28], [-8.41, 7.82, 34.31], [-10.3, 6.2, 31.17], [-6.56, 9.87, 31.98], [-8.29, 2.66, 31.33]], "relaxed_positions_A": [[-1.1, 7.64, 7.42], [-5.69, 10.14, 8.49], [-5.69, 5.15, 8.49], [-2.26, 1.15, 8.34], [-2.26, 3.95, 8.34], [-3.19, 7.65, 9.24], [-5.03, 2.55, 10.79], [-2.66, 5.08, 11.73], [-2.65, 0.02, 11.73], [-6.03, 6.25, 11.76], [-6.03, 9.03, 11.76], [-0.32, 2.55, 12.67], [-2.05, 7.64, 14.18], [-6.49, 0.0, 15.11], [-6.49, 5.1, 15.11], [-3.1, 1.15, 15.11], [-3.1, 3.94, 15.11], [-4.15, 7.64, 16.03], [-5.88, 2.55, 17.55], [-3.54, 5.1, 18.47], [-3.54, 0.0, 18.47], [-0.15, 6.25, 18.47], [-0.15, 9.04, 18.47], [-1.2, 2.55, 19.39], [-2.93, 7.64, 20.91], [-0.59, 0.0, 21.83], [-0.59, 5.1, 21.83], [-3.98, 1.15, 21.83], [-3.98, 3.94, 21.83], [-5.03, 7.64, 22.75], [-6.76, 2.55, 24.27], [-4.38, 5.12, 25.16], [-4.44, 0.03, 25.18], [-1.07, 6.32, 25.28], [-1.11, 9.12, 25.28], [-2.02, 2.66, 26.17], [-4.02, 7.52, 27.83], [-1.99, 0.05, 28.73], [-0.9, 5.11, 28.66], [-5.22, 1.3, 28.41], [-4.44, 4.02, 28.48], [-6.39, 7.62, 29.3], [-7.88, 7.64, 7.42], [-12.47, 10.14, 8.49], [-12.47, 5.15, 8.49], [-9.04, 1.15, 8.34], [-9.04, 3.95, 8.34], [-9.96, 7.65, 9.24], [-11.8, 2.55, 10.79], [-9.43, 5.08, 11.73], [-9.43, 0.02, 11.73], [-12.81, 6.25, 11.76], [-12.81, 9.03, 11.76], [-7.1, 2.55, 12.67], [-8.83, 7.64, 14.18], [-13.27, 10.19, 15.11], [-13.27, 5.1, 15.11], [-9.88, 1.15, 15.11], [-9.88, 3.94, 15.11], [-10.93, 7.64, 16.03], [-12.66, 2.55, 17.55], [-10.32, 5.1, 18.47], [-10.32, 10.19, 18.47], [-6.93, 6.25, 18.47], [-6.93, 9.04, 18.47], [-7.98, 2.55, 19.39], [-9.71, 7.64, 20.91], [-7.37, 10.19, 21.83], [-7.37, 5.1, 21.83], [-10.76, 1.15, 21.83], [-10.76, 3.94, 21.83], [-11.81, 7.64, 22.75], [-13.54, 2.55, 24.27], [-11.19, 5.13, 25.13], [-11.28, 10.15, 25.25], [-7.79, 6.3, 25.23], [-7.77, 9.12, 25.19], [-8.97, 2.61, 25.98], [-10.3, 7.54, 27.55], [-8.57, 0.32, 28.59], [-7.86, 4.53, 28.58], [-12.1, 1.0, 28.68], [-11.33, 3.8, 28.34], [-12.59, 8.03, 29.04], [-0.5, 9.33, 48.57], [-11.76, 2.83, 48.57], [-12.91, 6.09, 48.35], [-9.49, 0.95, 45.67], [-11.8, 7.83, 45.68], [-12.91, 0.99, 45.84], [-0.44, 9.47, 42.92], [-11.81, 2.71, 42.92], [-12.9, 6.09, 42.92], [-9.48, 0.98, 40.11], [-11.81, 7.81, 40.11], [-12.9, 0.99, 40.12], [-0.44, 9.47, 37.31], [-11.81, 2.71, 37.31], [-12.9, 6.09, 37.31], [-9.39, 0.98, 34.38], [-11.76, 7.65, 34.6], [-12.75, 0.92, 34.63], [-0.1, 9.11, 32.13], [-11.79, 2.7, 31.78], [-0.1, 5.63, 31.79], [-5.02, 2.54, 48.57], [-2.72, 6.23, 48.57], [-3.87, 9.48, 48.35], [-0.45, 4.34, 45.67], [-2.77, 1.03, 45.68], [-3.87, 4.39, 45.84], [-4.96, 2.67, 42.92], [-2.77, 6.11, 42.92], [-3.87, 9.49, 42.92], [-0.44, 4.37, 40.11], [-2.77, 1.01, 40.11], [-3.87, 4.39, 40.12], [-4.96, 2.67, 37.31], [-2.77, 6.11, 37.31], [-3.87, 9.49, 37.31], [-0.67, 4.24, 34.65], [-2.61, 1.14, 34.65], [-4.05, 4.46, 34.56], [-4.72, 2.7, 31.73], [-3.44, 6.43, 31.5], [-3.23, 9.8, 31.8], [-9.54, 5.94, 48.57], [-7.24, 9.62, 48.57], [-8.39, 2.69, 48.35], [-4.97, 7.74, 45.67], [-7.28, 4.43, 45.68], [-8.39, 7.79, 45.84], [-9.48, 6.07, 42.92], [-7.29, 9.5, 42.92], [-8.39, 2.69, 42.92], [-4.96, 7.77, 40.11], [-7.29, 4.41, 40.11], [-8.39, 7.79, 40.12], [-9.48, 6.07, 37.31], [-7.29, 9.5, 37.31], [-8.39, 2.69, 37.31], [-4.89, 7.78, 34.56], [-7.44, 4.49, 34.24], [-8.39, 7.83, 34.32], [-10.31, 6.23, 31.16], [-6.59, 9.84, 31.98], [-8.29, 2.63, 31.3]], "largest_force_eV_per_A": 0.018}, "run_times": ["structure search with the learned potential PET-MAD and D3 (147 atoms): 197 s on 16 vCPUs (Intel Xeon).", "r²SCAN+rVV10 potentials and edges of a bulk crystal in our DFT code, 2 runs (3 to 6 atoms): 5 to 13 s each on 16 vCPUs (AMD EPYC, Intel Xeon).", "HSE06 band edges of a bulk crystal in our DFT code, 2 runs (3 to 6 atoms): 5 to 25 s each on 16 vCPUs (AMD EPYC).", "r²SCAN+rVV10 relaxation of a slab in our DFT code, 3 runs (63 to 147 atoms): 67 to 426 s each on 16 vCPUs (AMD EPYC, Intel Xeon).", "r²SCAN+rVV10 single point of a slab in our DFT code, 3 runs (63 to 147 atoms): 39 to 359 s each on 16 vCPUs (AMD EPYC, Intel Xeon)."]}